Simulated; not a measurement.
{"formula": "La2AuZn3", "space_group": "Pmm2", "property": "plasma frequency and Fermi velocity", "method": {"name": "r²SCAN", "program": "The DFT code and BoltzTraP2 26.3.1", "known_error": "In our tests on 28 metals, its plasma frequencies missed the measured ones by 13% in the median and were mostly too high, most of all in the magnets Fe and FeSn, at 1.7 and 2.6 times the measured."}, "notes": ["BoltzTraP2 interpolated the bands from 1690 irreducible k-points. The sums over the Fermi surface are at 300 K, without spin–orbit coupling. The plasma frequency is Drude's, unscreened. All electrons are taken to have one mean free path λ, which isn't calculated. Correlations that make electrons heavier are left out."], "structure": {"cell": {"a": 3.792, "b": 4.568, "c": 8.011}, "sites": [["La", "1a", 0, 0, 0], ["La", "1b", 0, 0.5, 0.4899], ["Au", "1c", 0.5, 0, 0.3323], ["Zn", "1c", 0.5, 0, 0.6704], ["Zn", "1d", 0.5, 0.5, 0.1528], ["Zn", "1d", 0.5, 0.5, 0.8263]], "relaxed_in": "r²SCAN", "starting_structure": "a guess, made by putting other elements into a known structure and scaling its cell"}, "values": {"plasma_frequency_eV": 3.7, "rms_fermi_velocity_1e5_m_per_s": 3.84, "resistivity_times_mean_free_path_1e-16_ohm_m2": 15.1, "lowest_plasma_frequency_eV": 3.57, "highest_plasma_frequency_eV": 3.82, "resistivity_times_mean_free_path_along_best_axis_1e-16_ohm_m2": 13.4, "resistivity_times_mean_free_path_along_worst_axis_1e-16_ohm_m2": 16.5}, "ground_state": {"method": "r²SCAN", "program": "dft", "energy_above_hull_meV_per_atom": 15, "magnetic_order": "none"}, "notes_on_the_results": {"notes": ["The plasma frequency is 3.82 eV along a, 3.70 along c and 3.57 along b, with a root mean square of 3.70. On their own k-mesh, these sums have 0.82 states per eV and atom at the Fermi level.", "The resistivity times λ is 13.4 × 10⁻¹⁶ Ω m² along a, 15.8 along b and 16.5 along c, with a harmonic mean of 15.1."]}, "run_times": {"this_property": ["r²SCAN single point with band energies (6 atoms, 336 k-points, bands at 100 k-points): 52 s on 4 vCPUs (Intel Xeon).", "r²SCAN single point with band energies, 7 runs (6 atoms, 336 k-points): from 8 s (bands at 258 k-points) to 30 s (bands at 845 k-points) on 16 vCPUs, summing to 2.1 min.", "BoltzTraP2, band interpolation and Boltzmann transport, 4 runs (6 atoms, 7 bands): from 4 s (100 irreducible k-points) to 17 s (1,690 irreducible k-points) on 4 vCPUs (AMD EPYC), summing to 36 s.", "Together these used 40 vCPU-minutes."]}}